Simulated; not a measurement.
{"series": "Adsorption of N on NHx-ended silicon nitride", "what_changes": "its form and face", "about": "These values are gathered from the members' own records, and the series may have further members that aren't given here. A pair of members is compared in the methods that have both. The methods disagree on it if two put it in opposite orders, each by more than any stated margin, and it's otherwise too close to tell if one is within that margin. Signs are counted likewise. A percentage is null where the mean size is within the margin. Agreement between methods doesn't show that they're right.", "quantities": [{"quantity": "adsorption energy, in eV", "methods_and_checks": ["Plane-wave PAW DFT, with one adsorbate in a periodic slab's cell. A learned potential proposed the poses, r²SCAN+rVV10 relaxed the best, and the other functionals took its lowest structure, which they relaxed again on metals and left as it was elsewhere, so another form may be lower in them. Each value is for the lowest structure found in which the adsorbate stays whole, counted from the clean slab and the free adsorbate, and is negative for binding. A member that reacted in every start, or in effect in its lowest structure, is missing. Reactions weren't searched for and no barrier was calculated, so a member with no remark on a lower product may be only metastable too. Members can also differ in their cell, as each one's coverage shows, and unlike surfaces in their slab's thickness and in how fully they're ended."], "members": [{"member": "β-Si₃N₄(0001) with 6.0 NH₂ and 6.0 NH per nm²", "note": "0.7 per nm²; N bonded to the surface's Si at 1.74 Å, hydrogen-bonded, with 1 Si–N bond of the slab opened, reaching below the outermost atoms; the search also met a lower product of a reaction, at -2.68 eV in r²SCAN+rVV10; its class is unchecked against measurements", "r²SCAN+rVV10": -1.35, "rev-vdW-DF2": -1.7, "RPBE-D3": -1.55, "HSE06-D3": -1.4, "ωB97M-V": -1.29}, {"member": "β-Si₃N₄(10-10) with 4.5 NH₂ and 4.5 NH per nm²", "note": "0.8 per nm²; N bonded to the surface's Si at 1.73 Å, with 1 Si–N bond of the slab opened, reaching below the outermost atoms; the search also met a lower product of a reaction, at -2.50 eV in r²SCAN+rVV10; its class is unchecked against measurements", "r²SCAN+rVV10": -1.51, "rev-vdW-DF2": -1.94, "RPBE-D3": -1.72, "HSE06-D3": -1.52, "ωB97M-V": -1.43}, {"member": "amorphous Si₃N₄ with 4.3 NH₂ and 4.3 NH per nm²", "note": "0.9 per nm²; N bonded to the surface's N at 1.35 Å, with 1 Si–N bond of the slab opened, reaching below the outermost atoms; counted from a metastable form of the clean slab; its class is unchecked against measurements", "r²SCAN+rVV10": -3.01, "rev-vdW-DF2": -3.36, "RPBE-D3": -3.16, "HSE06-D3": -3.12, "ωB97M-V": -2.94}], "agreement": {"margin": 0.05, "all methods": {"on_each_member's_sign": {"agree": 3, "disagree": 0}, "on_each_pair's_order": {"agree": 3, "disagree": 0}}, "rev-vdW-DF2 against r²SCAN+rVV10": {"on_each_member's_sign": {"agree": 3, "disagree": 0}, "on_each_pair's_order": {"agree": 3, "disagree": 0}, "mean_difference": -0.377, "mean_absolute_difference_as_percent_of_the_mean_size": 19.3, "mean_absolute_difference_in_changes_between_members_as_percent_of_their_mean_size": 4.8}, "RPBE-D3 against r²SCAN+rVV10": {"on_each_member's_sign": {"agree": 3, "disagree": 0}, "on_each_pair's_order": {"agree": 3, "disagree": 0}, "mean_difference": -0.187, "mean_absolute_difference_as_percent_of_the_mean_size": 9.5, "mean_absolute_difference_in_changes_between_members_as_percent_of_their_mean_size": 3.6}, "HSE06-D3 against r²SCAN+rVV10": {"on_each_member's_sign": {"agree": 3, "disagree": 0}, "on_each_pair's_order": {"agree": 3, "disagree": 0}, "mean_difference": -0.0567, "mean_absolute_difference_as_percent_of_the_mean_size": 2.9, "mean_absolute_difference_in_changes_between_members_as_percent_of_their_mean_size": 6.0}, "ωB97M-V against r²SCAN+rVV10": {"on_each_member's_sign": {"agree": 3, "disagree": 0}, "on_each_pair's_order": {"agree": 3, "disagree": 0}, "mean_difference": 0.07, "mean_absolute_difference_as_percent_of_the_mean_size": 3.6, "mean_absolute_difference_in_changes_between_members_as_percent_of_their_mean_size": 1.2}}}]}